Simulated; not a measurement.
{"series": "Ordered monolayers: R = phenyl; bare tetragonal W₂N(001), of the β-Mo₂N type, with an N-rich top layer; 3.64 molecules per nm²", "what_changes": "the head", "about": "These values are gathered from the members' own records, and the series may have further members that aren't given here. A pair of members is compared in the methods that have both. The methods disagree on it if two put it in opposite orders, each by more than any stated margin, and it's otherwise too close to tell if one is within that margin. Signs are counted likewise. A percentage is null where the mean size is within the margin. Agreement between methods doesn't show that they're right.", "quantities": [{"quantity": "the energy of the equation, per molecule, in eV", "methods_and_checks": ["Plane-wave PAW DFT in VASP 6.6.1, at 0 K with no vibrations. rev-vdW-DF2 relaxed the structures, and r²SCAN+rVV10, optB88-vdW and BEEF-vdW are single points on those. These calculations missed our marks against measured monolayers, as their changes of work function are off by 69 to 87%, mostly too negative, and their energies are unchecked. A second, harder search of 55 random layers found a packing over 0.1 eV lower for 3 of them, by up to 0.3 eV (16%). It moved their changes of work function, which depend strongly on the packing, by about 0.14 eV (12%) on average, and by up to 1.6 eV."], "members": [{"member": "R–COOH → RCOO* + ½ H₂", "rev-vdW-DF2": -2.86, "r²SCAN+rVV10": -3.15, "optB88-vdW": -3.04, "BEEF-vdW": -2.55}, {"member": "R–NH₂ → RNH₂*", "rev-vdW-DF2": -1.46, "r²SCAN+rVV10": -1.65, "optB88-vdW": -1.59, "BEEF-vdW": -0.91}, {"member": "R–PO(OH)₂ → RPO₃H* + ½ H₂", "rev-vdW-DF2": -3.57, "r²SCAN+rVV10": -3.94, "optB88-vdW": -3.79, "BEEF-vdW": -3.02}, {"member": "R–SH → RS* + ½ H₂", "rev-vdW-DF2": -2.03, "r²SCAN+rVV10": -2.2, "optB88-vdW": -2.16, "BEEF-vdW": -1.56}], "agreement": {"margin": 0.1, "all methods": {"on_each_member's_sign": {"agree": 4, "disagree": 0}, "on_each_pair's_order": {"agree": 6, "disagree": 0}}, "r²SCAN+rVV10 against rev-vdW-DF2": {"on_each_member's_sign": {"agree": 4, "disagree": 0}, "on_each_pair's_order": {"agree": 6, "disagree": 0}, "mean_difference": -0.255, "mean_absolute_difference_as_percent_of_the_mean_size": 10.3, "mean_absolute_difference_in_changes_between_members_as_percent_of_their_mean_size": 9.8}, "optB88-vdW against rev-vdW-DF2": {"on_each_member's_sign": {"agree": 4, "disagree": 0}, "on_each_pair's_order": {"agree": 6, "disagree": 0}, "mean_difference": -0.165, "mean_absolute_difference_as_percent_of_the_mean_size": 6.7, "mean_absolute_difference_in_changes_between_members_as_percent_of_their_mean_size": 4.5}, "BEEF-vdW against rev-vdW-DF2": {"on_each_member's_sign": {"agree": 4, "disagree": 0}, "on_each_pair's_order": {"agree": 6, "disagree": 0}, "mean_difference": 0.47, "mean_absolute_difference_as_percent_of_the_mean_size": 19.0, "mean_absolute_difference_in_changes_between_members_as_percent_of_their_mean_size": 11.2}}}, {"quantity": "the change of work function, in eV", "methods_and_checks": ["Plane-wave PAW DFT in VASP 6.6.1, at 0 K with no vibrations. rev-vdW-DF2 relaxed the structures, and r²SCAN+rVV10, optB88-vdW and BEEF-vdW are single points on those. These calculations missed our marks against measured monolayers, as their changes of work function are off by 69 to 87%, mostly too negative, and their energies are unchecked. A second, harder search of 55 random layers found a packing over 0.1 eV lower for 3 of them, by up to 0.3 eV (16%). It moved their changes of work function, which depend strongly on the packing, by about 0.14 eV (12%) on average, and by up to 1.6 eV."], "members": [{"member": "R–COOH → RCOO* + ½ H₂", "rev-vdW-DF2": -1.02, "r²SCAN+rVV10": -0.9, "optB88-vdW": -0.99, "BEEF-vdW": -0.9}, {"member": "R–NH₂ → RNH₂*", "rev-vdW-DF2": -1.52, "r²SCAN+rVV10": -1.45, "optB88-vdW": -1.51, "BEEF-vdW": -1.48}, {"member": "R–PO(OH)₂ → RPO₃H* + ½ H₂", "rev-vdW-DF2": -1.12, "r²SCAN+rVV10": -0.94, "optB88-vdW": -1.07, "BEEF-vdW": -1.0}, {"member": "R–SH → RS* + ½ H₂", "rev-vdW-DF2": 0.0, "r²SCAN+rVV10": 0.22, "optB88-vdW": 0.06, "BEEF-vdW": 0.15}], "agreement": {"margin": 0.3, "all methods": {"on_each_member's_sign": {"agree": 3, "disagree": 0, "too_close_to_tell": 1}, "on_each_pair's_order": {"agree": 5, "disagree": 0, "too_close_to_tell": 1}}, "r²SCAN+rVV10 against rev-vdW-DF2": {"on_each_member's_sign": {"agree": 3, "disagree": 0, "too_close_to_tell": 1}, "on_each_pair's_order": {"agree": 5, "disagree": 0, "too_close_to_tell": 1}, "mean_difference": 0.148, "mean_absolute_difference_as_percent_of_the_mean_size": 16.1, "mean_absolute_difference_in_changes_between_members_as_percent_of_their_mean_size": 10.9}, "optB88-vdW against rev-vdW-DF2": {"on_each_member's_sign": {"agree": 3, "disagree": 0, "too_close_to_tell": 1}, "on_each_pair's_order": {"agree": 5, "disagree": 0, "too_close_to_tell": 1}, "mean_difference": 0.0375, "mean_absolute_difference_as_percent_of_the_mean_size": 4.1, "mean_absolute_difference_in_changes_between_members_as_percent_of_their_mean_size": 3.6}, "BEEF-vdW against rev-vdW-DF2": {"on_each_member's_sign": {"agree": 3, "disagree": 0, "too_close_to_tell": 1}, "on_each_pair's_order": {"agree": 5, "disagree": 0, "too_close_to_tell": 1}, "mean_difference": 0.108, "mean_absolute_difference_as_percent_of_the_mean_size": 11.7, "mean_absolute_difference_in_changes_between_members_as_percent_of_their_mean_size": 7.1}}}]}